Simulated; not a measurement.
{"formula": "MnRh3In2", "space_group": "P-3m1", "property": "Bader charges", "method": {"name": "r²SCAN, with Bader's analysis of the density", "program": "our DFT code", "known_error": "In our tests on over 100 crystals, our DFT code's and VASP's mean charges of an element differed by 0.01 e in the median, and by about 0.3 e at most, in perchlorates, where our DFT code's match a calculation with all the electrons."}, "notes": ["A Bader charge is not an oxidation state: in a salt it's usually smaller, and in an alloy it also counts how the atoms share the space.", "Our own script averages the atoms' charges, and gives any maximum of the density on a bond between two like atoms of a non-metal or metalloid to those atoms.", "Electrons between the atoms, as in an electride, count as an atom's unless the density has a maximum there.", "The remaining notes are on the crystal's structure and ground state.", "r²SCAN can give a metal moments that are too large, or that the real one lacks, and can choose the wrong order."], "structure": {"cell": {"a": 4.456, "c": 5.471}, "sites": [["Mn", "1a", 0, 0, 0], ["Rh", "1b", 0, 0, 0.5], ["Rh", "2d", "1/3", "2/3", 0.1684], ["In", "2d", "1/3", "2/3", 0.6776]], "relaxed_in": "r²SCAN", "starting_structure": "a guess, made by putting other elements into another crystal's structure, and relaxing or resizing it with learned potentials"}, "values": {"mean_charges_e": {"Mn": 0.85, "Rh": -0.72, "In": 0.66}, "mean_basin_volumes_Å3": {"Mn": 11.1, "Rh": 17.9, "In": 14.6}}, "ground_state": {"method": "r²SCAN", "program": "our DFT code", "energy_above_hull_meV_per_atom": 0, "magnetic_order": "ferromagnetic"}, "run_times": {"this_property": ["Our DFT code, r²SCAN single point with Bader charges (6 atoms, 1,152 k-points, spin-polarised): 65 s on 4 vCPUs (AMD EPYC)."]}}